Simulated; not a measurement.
{"material": "amorphous Si₅₇Sc₂₃Al₁₁La₉ oxynitride with 31% N", "family": "silicate, aluminate and oxynitride glasses", "design": {"Al": 11, "Mg": 0, "Sr": 0, "La": 9, "Y": 0, "Sc": 23, "Ta": 0, "Ti": 0, "nitrogen": 31}, "nominal_atomic_percent": {"Si": 22.39, "Sc": 9.04, "Al": 4.32, "La": 3.54, "O": 41.89, "N": 18.82}, "method": "One small cell of this glass, which a learned potential quenched from the melt. r²SCAN in the DFT code relaxed the atoms without spin, in a cell whose volume the potential had set, and HSE06 was run on the result. A gap lies between a cell's highest filled and lowest empty levels at Γ, so tail and defect states count. The formation energy is from the elements' crystals and O₂ and N₂ molecules, with no correction. The quench is many orders of magnitude faster than any real melt's, and the glass has no hydrogen or pores, so a deposited film may be denser or lighter. This composition may crystallise, unmix or lose nitrogen when it is really melted.", "check_against_measurements": "None of these values has been checked against measurements.", "atoms_in_the_cell": {"Al": 4, "La": 3, "N": 15, "O": 34, "Sc": 8, "Si": 17}, "shows_crystalline_order": false, "formation_energy_ev_per_atom": -2.611, "r2scan_gap_ev": 3.079, "hse06_gap_ev": 4.363, "relaxation": {"converged": true, "steps": 5, "energy_change_ev": -0.17, "largest_force_left_ev_per_angstrom": 0.058}, "structure_from_the_learned_potential": {"cubic_cell_side_angstrom": 10.095, "positions_angstrom": {"Al": [[10.07, 8.01, 9.618], [8.239, 3.357, 8.589], [8.359, 7.328, 7.047], [5.905, 5.274, 2.675]], "La": [[4.384, 2.199, 4.107], [5.264, 5.631, 8.964], [1.925, 3.362, 8.211]], "N": [[1.821, 7.639, 9.664], [4.141, 3.372, 9.35], [1.39, 1.49, 6.421], [2.945, 10.075, 0.354], [0.712, 5.047, 9.898], [3.196, 2.278, 1.724], [7.776, 7.926, 2.992], [9.357, 3.16, 7.107], [8.891, 7.027, 0.528], [3.282, 5.267, 1.09], [6.44, 0.074, 4.668], [9.313, 5.132, 2.329], [4.394, 5.521, 3.746], [5.536, 3.681, 1.856], [4.566, 8.009, 9.153]], "O": [[4.653, 1.696, 6.61], [9.259, 0.539, 7.654], [0.591, 1.878, 9.589], [0.349, 2.65, 2.421], [1.102, 8.867, 5.764], [8.491, 5.582, 6.519], [9.803, 6.86, 4.325], [3.209, 7.082, 5.791], [6.952, 7.507, 8.114], [3.314, 10.054, 5.199], [2.911, 5.672, 8.479], [5.501, 7.795, 4.899], [9.759, 4.012, 4.663], [7.234, 5.465, 3.95], [6.074, 10.021, 8.094], [8.197, 4.367, 10.024], [7.789, 1.449, 2.744], [6.34, 6.4, 1.352], [8.085, 1.799, 9.528], [9.847, 7.643, 7.876], [2.734, 9.342, 7.708], [1.843, 4.648, 3.351], [4.35, 0.16, 2.685], [6.877, 8.828, 0.348], [9.715, 9.685, 0.033], [8.979, 1.091, 5.126], [5.522, 1.239, 0.466], [8.048, 8.291, 5.592], [2.514, 7.237, 2.802], [6.714, 2.701, 4.799], [6.657, 3.583, 7.845], [1.081, 9.846, 3.0], [1.072, 5.178, 6.656], [5.325, 5.519, 6.322]], "Sc": [[6.88, 4.379, 5.881], [5.408, 2.0, 8.449], [7.073, 2.403, 1.243], [9.864, 8.861, 4.275], [1.28, 1.211, 1.423], [5.086, 9.867, 6.294], [2.846, 9.048, 3.373], [1.737, 7.058, 7.167]], "Si": [[9.807, 1.574, 6.497], [4.541, 6.428, 5.202], [2.968, 5.698, 2.772], [3.083, 8.798, 9.36], [2.143, 5.942, 9.947], [6.9, 8.545, 4.426], [6.103, 8.654, 8.994], [4.021, 3.592, 0.956], [9.447, 0.884, 9.232], [2.075, 10.059, 6.332], [9.359, 5.373, 0.609], [9.779, 4.561, 6.184], [8.606, 6.289, 3.418], [4.095, 0.86, 1.2], [0.317, 4.071, 3.138], [7.529, 1.342, 4.328], [7.466, 7.604, 1.257]]}}, "structure_relaxed_by_dft": {"cubic_cell_side_angstrom": 10.095, "positions_angstrom": {"Al": [[10.065, 8.008, 9.61], [8.257, 3.37, 8.593], [8.359, 7.338, 7.059], [5.911, 5.274, 2.671]], "La": [[4.29, 2.173, 4.055], [5.265, 5.619, 8.957], [1.952, 3.344, 8.267]], "N": [[1.816, 7.635, 9.641], [4.187, 3.355, 9.352], [1.395, 1.497, 6.415], [2.93, 0.005, 0.321], [0.735, 5.042, 9.938], [3.2, 2.287, 1.717], [7.801, 7.919, 2.988], [9.371, 3.171, 7.111], [8.874, 7.017, 0.496], [3.3, 5.273, 1.087], [6.45, 0.061, 4.674], [9.314, 5.139, 2.332], [4.394, 5.536, 3.733], [5.542, 3.665, 1.869], [4.557, 8.002, 9.145]], "O": [[4.649, 1.68, 6.642], [9.28, 0.538, 7.644], [0.558, 1.885, 9.617], [0.387, 2.65, 2.446], [1.092, 8.86, 5.748], [8.498, 5.584, 6.533], [9.822, 6.854, 4.314], [3.227, 7.048, 5.823], [6.955, 7.511, 8.126], [3.303, 10.039, 5.184], [2.907, 5.646, 8.49], [5.505, 7.792, 4.907], [9.76, 4.03, 4.67], [7.235, 5.479, 3.97], [6.053, 10.025, 8.096], [8.207, 4.349, 10.04], [7.757, 1.492, 2.774], [6.346, 6.403, 1.356], [8.054, 1.797, 9.491], [9.868, 7.633, 7.865], [2.721, 9.351, 7.69], [1.84, 4.676, 3.349], [4.319, 0.177, 2.67], [6.861, 8.827, 0.348], [9.708, 9.683, 0.014], [8.971, 1.121, 5.122], [5.519, 1.232, 0.466], [8.056, 8.273, 5.582], [2.492, 7.244, 2.771], [6.678, 2.696, 4.847], [6.673, 3.608, 7.85], [1.08, 9.821, 2.99], [1.093, 5.183, 6.657], [5.342, 5.493, 6.299]], "Sc": [[6.904, 4.369, 5.888], [5.458, 1.999, 8.455], [7.051, 2.4, 1.235], [9.876, 8.838, 4.266], [1.255, 1.202, 1.423], [5.08, 9.883, 6.303], [2.844, 9.031, 3.369], [1.758, 7.039, 7.199]], "Si": [[9.81, 1.591, 6.49], [4.552, 6.423, 5.195], [2.968, 5.717, 2.758], [3.073, 8.805, 9.348], [2.151, 5.951, 9.962], [6.908, 8.528, 4.421], [6.094, 8.656, 8.992], [4.028, 3.61, 0.956], [9.427, 0.887, 9.223], [2.065, 10.058, 6.316], [9.363, 5.368, 0.61], [9.795, 4.576, 6.195], [8.605, 6.291, 3.422], [4.079, 0.863, 1.175], [0.321, 4.082, 3.142], [7.503, 1.361, 4.356], [7.466, 7.612, 1.252]]}}, "run_times": ["a learned potential's quench at 7 K/ps in LAMMPS, 4 melts to a run, 4 runs (397 to 402 atoms): 4,803 to 4,927 s each on 4 vCPUs (AMD EPYC).", "a learned potential's quench of 6 small cells in LAMMPS (79 atoms): 211 s on 4 vCPUs (AMD EPYC).", "r²SCAN relaxation, 6 runs (79 to 81 atoms): 21 to 102 s each on 16 vCPUs (Intel Xeon).", "r²SCAN single point, 6 runs (79 to 81 atoms): 6 to 10 s each on 16 vCPUs (Intel Xeon).", "HSE06 single point, 6 runs (79 to 81 atoms): 17 to 40 s each on 16 vCPUs (Intel Xeon)."]}